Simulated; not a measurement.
{"formula": "Mg2CrRh3", "space_group": "Cmmm", "property": "altermagnetism and spin splitting", "method": {"name": "r²SCAN", "program": "dft", "known_error": "Its classing of a given order agreed with a second analysis for all 137 antiferromagnets in our tests, so it is as sure as the calculated order and structure."}, "notes": ["In the calculated order, spins are opposed in half of the Cr–Cr pairs at 3.09 Å and in all at 4.25 Å. The real crystal's pattern can be another.", "The remaining notes are on the crystal's structure and ground state.", "r²SCAN can give a metal moments that are too large, or that the real one lacks, and can choose the wrong order."], "caution": "The crystal's structure or ground state is in some doubt; see the notes after the results.", "structure": {"cell": {"a": 4.309, "b": 12.921, "c": 6.151}, "sites": [["Mg", "2a", 0, 0, 0], ["Mg", "2d", 0, 0, 0.5], ["Mg", "4i", 0, 0.3332, 0], ["Cr", "4j", 0, 0.3357, 0.5], ["Rh", "4l", 0, 0.5, 0.258], ["Rh", "8n", 0, 0.17, 0.2633]], "relaxed_in": "r²SCAN", "starting_structure": "a guess, made by putting other elements into another crystal's structure, and relaxing or resizing it with learned potentials"}, "values": {"is_altermagnet": false, "largest_spin_moment_within_a_sphere_μB": 2.57}, "ground_state": {"method": "r²SCAN", "program": "dft", "energy_above_hull_meV_per_atom": 0, "magnetic_order": "antiferromagnetic"}, "notes_on_the_results": {"notes": ["It isn't an altermagnet, since a translation takes one spin's atoms to the other's, which makes the two spins' bands the same at every k-point. None of the orders that were searched is one.", "The remaining notes are on the crystal's structure and ground state.", "In its magnetic order, a distortion shifts atoms by up to 0.01 Å, which is averaged out in the structure that is given."]}}